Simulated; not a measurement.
{"material": "I-42d CuAlSe₂(101) on P6₃/mmc BaAgSb(10-10)", "family": "junctions of semiconductors and insulators", "design": {"substrate": "BaAgSb", "film": "CuAlSe2", "fit": 1}, "method": "One abrupt interface between two stoichiometric slabs in vacuum, at 0 K, with the film strained to the substrate. Each crystal was relaxed beforehand in r²SCAN+rVV10 in VASP. The learned potential PET-MAD ranked its faces and endings, and with D3 chose the arrangement, and but for a ferromagnet set the film's thinning and inner displacements and each slab's far face, which DFT holds as they are. r²SCAN+rVV10 in our DFT code (PAW, 480 eV, dipole correction) relaxed up to 6 Å on each side of the interface, and the same atoms of each slab alone, for up to three pairs of endings. The values are those of the pair with the highest work of separation less what its two cuts cost in the potential. Band edges are those of the unstrained bulk crystals in HSE06, plus any spin–orbit shift from r²SCAN in VASP, lined up by the atoms' potentials in each slab's middle, and followed to the interface along any field there.", "check_against_measurements": {"summary": "The valence offsets were compared with published measurements on 103 pairs, whatever face was measured, and the conduction offsets on 40, many of them derived from measured gaps. They were 0.91 and 0.93 eV off (root mean square). Half of the valence offsets were within 0.38 eV, but 19 missed by over 1 eV, and the worst by 3.9 eV. Sorted afterwards, those with a face that is said to be made neutral by a partly filled plane, or with a warning of a field, did no better than predicting no change, and those with a gap of over 6 eV were about 1.2 eV off. The work and the dipole are unchecked. About a fifth of the library was added after this comparison: most of its magnets, ordered alloys and semimetals, every crystal of over 24 atoms, and those with Pr, Nd or a noble gas.", "properties": {"valence offset": {"bar": "missed, with a mean error in a change of 0.92 eV, against a bar of 0.35 and 1.76 for predicting no change", "least_change_taken_as_resolved": "0.95 eV"}, "conduction offset": {"bar": "missed, with a mean error in a change of 0.70 eV, against a bar of 0.35 and 1.42 for predicting no change", "least_change_taken_as_resolved": "0.95 eV"}}}, "known_limit": "Where a line on other endings gives only their values, their warnings weren't printed. Such an ending may have a field, charge in its bands, next to no gap or rearranged atoms, as about half of those in a test of junctions did. Our DFT code often warns that a k-mesh, which is shifted off Γ, lacks the crystal's symmetry. For 107 bulk crystals with that warning, the HSE06 gaps were within 0.1 eV of VASP's. Its effect on the slabs is untested.", "warnings": ["Nothing tests whether the two crystals would react, or whether this interface could be grown. Other faces, endings or oxygen contents can give very different values."], "caution": "Some of these results are doubtful; see the notes after them.", "substrate": {"formula": "BaAgSb", "space_group": "P6_3/mmc", "lattice_lengths_A": [4.844, 4.844, 9.208], "face": "(10-10)", "cells_in_the_ending": 1, "outer_planes_before_relaxing": "Ag, Sb at 1.4 Å, Ba₂ at 2.8 Å", "hse06_gap_eV": 0.35, "spin_orbit_coupling_included": true, "bare_ionisation_energy_eV": 3.43, "bare_electron_affinity_eV": 3.07}, "film": {"formula": "CuAlSe2", "space_group": "I-42d", "lattice_lengths_A": [5.575, 5.575, 11.013], "face": "(101)", "cells_in_the_ending": 1, "outer_planes_before_relaxing": "Cu, Se at 0.6 Å, Cu at 1.2 Å, Se at 1.9 Å", "hse06_gap_eV": 2.31, "spin_orbit_coupling_included": true, "bare_ionisation_energy_eV": 5.81, "bare_electron_affinity_eV": 3.5}, "fit": "4 cells of CuAlSe₂(101) on 3 of BaAgSb(10-10), with [13-1] along [1-21-3], in 133.8 Å² and 268 atoms; the film is strained by +2.0% and −4.7% in the plane and +1.7% along its normal", "values": {"valence_offset_eV": -1.88, "conduction_offset_eV": 0.08, "work_of_separation_J_per_m2": 0.55, "shortest_distance_across_A": 2.54, "interface_dipole_eV": 0.51, "alignment": "between types I and II, as the two conduction edges are nearly level"}, "standard_errors": {}, "definitions": {"valence_offset_eV": "The film's valence edge less the substrate's.", "conduction_offset_eV": "The film's conduction edge less the substrate's.", "work_of_separation_J_per_m2": "The energy to part the interface into two relaxed slabs, with the film still strained.", "shortest_distance_across_A": "The shortest distance between an atom of the substrate and one of the film.", "interface_dipole_eV": "How far joining raises the film's levels against the substrate's, from where a common vacuum level puts them."}, "search": ["the learned potential PET-MAD, with D3's dispersion, relaxed 32 placings of 2 pairs of endings, and has a work of separation of 0.57 J/m² for this one", "BaAgSb ends, before relaxing and in one cell of its face, in Ag, Sb at 1.4 Å, Ba₂ at 2.8 Å", "CuAlSe₂ ends, before relaxing and in one cell of its face, in Cu, Se at 0.6 Å, Cu at 1.2 Å, Se at 1.9 Å"], "other_endings": ["in the same DFT with CuAlSe₂ ending in Se, Al at 0.6 Å, Se at 1.2 Å, Al at 1.9 Å, which ranks 0.05 J/m² behind: valence offset −1.81 eV, conduction offset +0.14 eV, dipole +0.89 eV and work of separation 0.49 J/m²"], "bonding": "shortest distance across 2.54 Å (Cu–Sb, the film's atom first); contacts within 1.17 times their covalent radii and 0.7 Å of both atoms' shortest: Cu–Sb 2.2 per nm² at 2.54–2.58 Å, Cu–Ag 5.2 per nm² at 2.56–3.08 Å, Se–Ag 2.2 per nm² at 2.72–2.80 Å, Se–Ba 1.5 per nm² at 3.61–3.64 Å", "structure": {"cell_A": [[4.844, 9.208, 0.0], [-9.688, 9.208, 0.0], [0.0, 0.0, 64.8]], "symbols": "Ag Sb Ba Ba Ag Sb Ag Sb Ba Ba Ag Sb Ag Sb Ba Ba Ag Sb Ag Sb Ba Ba Ag Sb Ag Sb Ba Ba Ag Sb Ag Sb Ba Ba Sb Ag Ag Sb Ba Ba Ag Sb Ag Sb Ba Ba Ag Sb Ag Sb Ba Ba Ag Sb Ag Sb Ba Ba Ag Sb Ag Sb Ba Ba Ag Sb Ag Sb Ba Ba Sb Ag Ag Sb Ba Ba Ag Sb Ag Sb Ba Ba Ag Sb Ag Sb Ba Ba Ag Sb Ag Sb Ba Ba Ag Sb Ag Sb Ba Ba Ag Sb Ag Sb Ba Ba Sb Ag Se Al Se Al Se Cu Se Cu Se Al Se Al Se Cu Se Cu Se Al Se Al Se Cu Se Cu Se Al Se Al Se Cu Se Cu Se Al Se Al Se Cu Se Cu Se Al Se Al Se Cu Se Cu Se Al Se Al Se Cu Se Cu Se Al Se Al Se Cu Se Cu Se Al Se Al Se Cu Se Cu Se Al Se Al Se Cu Se Cu Se Al Se Al Se Cu Se Cu Se Al Se Al Se Cu Se Cu Se Al Se Al Se Cu Se Cu Se Al Se Al Se Cu Se Cu Se Al Se Al Se Cu Se Cu Se Al Se Al Se Cu Se Cu Se Al Se Al Se Cu Se Cu Se Al Se Al Se Cu Se Cu Se Al Se Al Se Cu Se Cu Se Al Se Al Se Cu Se Cu", "substrate_atoms": 108, "positions_from_the_learned_potential_A": [[-2.42, 16.11, 6.77], [-4.84, 16.11, 7.83], [-2.42, 9.2, 9.31], [-2.42, 13.82, 9.32], [-4.84, 6.91, 10.63], [0.0, 11.51, 10.57], [-2.42, 11.51, 12.05], [-7.27, 6.91, 12.03], [-4.84, 9.21, 13.43], [-4.84, 13.81, 13.43], [-2.42, 16.11, 14.83], [-2.42, 11.51, 14.83], [-4.84, 11.51, 16.23], [-4.84, 16.11, 16.23], [-2.42, 9.21, 17.63], [-2.42, 13.81, 17.63], [-4.84, 6.91, 19.03], [-0.0, 11.51, 19.03], [-2.42, 11.51, 20.43], [-7.27, 6.91, 20.43], [-4.84, 9.21, 21.82], [-4.84, 13.81, 21.82], [-2.42, 16.11, 23.22], [-2.42, 11.51, 23.22], [-4.84, 11.51, 24.62], [-4.84, 16.11, 24.62], [-2.42, 9.21, 26.02], [-2.42, 13.81, 26.02], [-4.83, 6.92, 27.43], [-0.01, 11.52, 27.4], [-2.42, 11.45, 28.77], [-7.2, 6.92, 28.89], [-4.85, 9.27, 30.44], [-4.84, 13.92, 30.03], [-2.48, 11.73, 31.5], [-5.0, 12.17, 32.7], [2.42, 6.9, 6.77], [0.0, 6.9, 7.83], [-7.26, 9.2, 9.31], [2.42, 4.61, 9.32], [-4.84, 16.12, 10.63], [-4.84, 11.51, 10.57], [-7.26, 11.51, 12.05], [2.42, 6.91, 12.03], [-9.69, 9.21, 13.43], [0.0, 4.6, 13.43], [2.42, 6.91, 14.83], [-7.27, 11.51, 14.83], [0.0, 2.3, 16.23], [0.0, 6.91, 16.23], [-7.27, 9.21, 17.63], [-7.27, 13.81, 17.63], [-4.84, 16.11, 19.03], [-4.84, 11.51, 19.03], [-7.27, 11.51, 20.43], [2.42, 6.91, 20.43], [-9.69, 9.21, 21.82], [0.0, 4.6, 21.82], [2.42, 6.91, 23.22], [-7.27, 11.51, 23.22], [0.0, 2.3, 24.62], [0.0, 6.91, 24.62], [-7.27, 9.21, 26.02], [-7.27, 13.81, 26.02], [-4.81, 16.15, 27.4], [-4.86, 11.49, 27.42], [-7.29, 11.62, 28.79], [2.42, 6.89, 28.83], [-4.77, 18.31, 30.2], [-0.03, 4.68, 30.36], [-7.35, 11.53, 31.54], [-0.04, 2.24, 32.79], [-2.42, 6.9, 6.77], [-4.84, 6.9, 7.83], [2.43, 9.2, 9.31], [-2.42, 4.61, 9.32], [0.0, 6.91, 10.63], [0.0, 2.3, 10.57], [-2.42, 2.3, 12.05], [-2.42, 6.91, 12.03], [0.0, 9.21, 13.43], [-4.84, 4.6, 13.43], [-2.42, 6.91, 14.83], [2.42, 11.51, 14.83], [0.0, 11.51, 16.23], [-4.84, 6.91, 16.23], [2.42, 9.21, 17.63], [-2.42, 4.6, 17.63], [-0.0, 6.91, 19.03], [-0.0, 2.3, 19.03], [-2.42, 2.3, 20.43], [-2.42, 6.91, 20.43], [0.0, 9.21, 21.82], [-4.84, 4.6, 21.82], [-2.42, 6.91, 23.22], [2.42, 11.51, 23.22], [0.0, 11.51, 24.62], [-4.84, 6.91, 24.62], [2.42, 9.21, 26.02], [-2.42, 4.6, 26.02], [-0.02, 6.84, 27.41], [0.01, 2.31, 27.39], [-2.4, 2.35, 28.68], [-2.46, 6.89, 28.9], [-0.02, 9.09, 30.05], [-4.78, 4.59, 30.33], [2.46, 11.15, 31.35], [0.03, 11.07, 32.55], [2.03, 9.53, 58.03], [-1.3, 12.95, 56.8], [-1.43, 10.64, 57.04], [0.54, 9.59, 56.23], [-4.68, 4.99, 55.45], [-2.64, 3.79, 54.98], [1.51, 10.73, 54.32], [3.44, 9.49, 53.64], [-1.85, 11.82, 53.0], [0.12, 10.65, 52.39], [-0.4, 1.47, 51.77], [-3.29, 4.89, 51.11], [1.07, 11.82, 50.52], [3.02, 10.61, 49.83], [-2.31, 12.93, 49.24], [-0.35, 11.74, 48.57], [-0.86, 2.57, 47.96], [1.11, 8.3, 47.33], [0.59, 12.94, 46.71], [-2.31, 2.54, 46.05], [2.06, 9.47, 45.46], [-0.83, 12.87, 44.77], [-1.32, 10.59, 44.18], [0.64, 9.39, 43.51], [-4.72, 4.82, 42.9], [-2.75, 3.65, 42.27], [1.57, 10.59, 41.65], [3.53, 9.4, 40.99], [-1.8, 11.73, 40.4], [0.16, 10.52, 39.71], [-0.34, 1.33, 39.12], [-3.19, 4.79, 38.42], [1.14, 11.72, 37.87], [3.05, 10.47, 37.25], [-2.31, 12.76, 36.62], [-0.22, 11.81, 35.91], [-0.8, 2.52, 35.42], [-3.88, 12.04, 35.01], [0.38, 13.21, 34.12], [-2.41, 2.94, 33.71], [-2.81, 14.13, 58.03], [3.54, 8.35, 56.8], [-6.27, 15.24, 57.04], [-4.3, 14.19, 56.23], [0.16, 0.38, 55.45], [-7.48, 8.39, 54.98], [-3.33, 15.34, 54.32], [-1.41, 14.1, 53.64], [3.0, 7.22, 53.0], [-4.73, 15.25, 52.39], [-5.25, 6.08, 51.77], [-8.14, 9.49, 51.11], [-3.78, 16.42, 50.52], [-1.82, 15.22, 49.83], [2.53, 8.33, 49.24], [-5.19, 16.35, 48.57], [-5.71, 7.17, 47.96], [-3.74, 12.91, 47.33], [-4.26, 17.54, 46.71], [-7.15, 7.14, 46.05], [-2.79, 14.07, 45.46], [4.01, 8.27, 44.77], [-6.17, 15.19, 44.18], [-4.2, 14.0, 43.51], [-9.56, 9.43, 42.9], [-7.59, 8.26, 42.27], [-3.27, 15.19, 41.65], [-1.32, 14.0, 40.99], [3.04, 7.12, 40.4], [-4.69, 15.13, 39.71], [-5.18, 5.94, 39.12], [-8.09, 9.26, 38.48], [-3.87, 16.25, 37.77], [-1.9, 15.02, 37.32], [2.57, 8.2, 36.57], [-5.21, 16.18, 35.73], [-5.74, 7.04, 35.54], [0.94, 7.74, 34.91], [-4.79, 17.31, 33.63], [-7.62, 7.71, 34.48], [-2.81, 7.23, 58.03], [-6.14, 10.65, 56.8], [-6.27, 8.33, 57.04], [-4.3, 7.29, 56.23], [-4.68, 11.89, 55.45], [-2.64, 10.7, 54.98], [-3.33, 8.43, 54.32], [-1.41, 7.19, 53.64], [-6.69, 9.52, 53.0], [-4.73, 8.35, 52.39], [-0.4, 8.38, 51.77], [-3.29, 11.79, 51.11], [-3.78, 9.52, 50.52], [-1.82, 8.31, 49.83], [-7.16, 10.63, 49.24], [-5.19, 9.44, 48.57], [-0.86, 9.47, 47.96], [-3.74, 6.0, 47.33], [-4.26, 10.64, 46.71], [-2.31, 9.44, 46.05], [-2.79, 7.17, 45.46], [-5.68, 10.57, 44.77], [-6.17, 8.28, 44.18], [-4.2, 7.09, 43.51], [-4.72, 11.73, 42.9], [-2.75, 10.56, 42.27], [-3.27, 8.29, 41.65], [-1.32, 7.1, 40.99], [-6.64, 9.42, 40.4], [-4.69, 8.22, 39.71], [-0.34, 8.24, 39.12], [-3.23, 11.65, 38.5], [-3.68, 9.38, 37.93], [-1.69, 8.35, 37.18], [-7.21, 10.51, 36.6], [-5.22, 9.29, 36.15], [-0.68, 9.48, 35.27], [-8.75, 10.01, 34.83], [-4.44, 9.89, 34.06], [-2.18, 10.24, 33.57], [-7.66, 11.83, 58.03], [-1.3, 6.04, 56.8], [-1.43, 3.73, 57.04], [0.54, 2.68, 56.23], [0.16, 7.29, 55.45], [2.2, 6.09, 54.98], [1.51, 3.83, 54.32], [-6.25, 11.8, 53.64], [-1.85, 4.92, 53.0], [0.12, 3.74, 52.39], [-5.25, 12.98, 51.77], [1.55, 7.19, 51.11], [1.07, 4.91, 50.52], [-6.67, 12.92, 49.83], [-2.31, 6.03, 49.24], [-0.35, 4.84, 48.57], [-5.71, 14.08, 47.96], [-8.58, 10.6, 47.33], [0.59, 6.03, 46.71], [2.54, 4.84, 46.05], [-7.63, 11.77, 45.46], [-0.83, 5.96, 44.77], [-1.32, 3.68, 44.18], [0.64, 2.49, 43.51], [0.12, 7.12, 42.9], [2.09, 5.95, 42.27], [1.57, 3.68, 41.65], [-6.16, 11.7, 40.99], [-1.8, 4.82, 40.4], [0.16, 3.62, 39.71], [-5.18, 12.84, 39.12], [1.64, 7.04, 38.46], [1.15, 4.78, 37.8], [-6.6, 12.78, 37.19], [-2.02, 6.03, 36.7], [-0.14, 4.85, 35.78], [-5.67, 13.81, 35.2], [-3.77, 5.82, 35.31], [0.55, 5.78, 33.7], [-7.33, 13.41, 33.31]], "relaxed_positions_A": [[-2.42, 16.11, 6.77], [-4.84, 16.11, 7.83], [-2.42, 9.2, 9.31], [-2.42, 13.82, 9.32], [-4.84, 6.91, 10.63], [0.0, 11.51, 10.57], [-2.42, 11.51, 12.05], [-7.27, 6.91, 12.03], [-4.84, 9.21, 13.43], [-4.84, 13.81, 13.43], [-2.42, 16.11, 14.83], [-2.42, 11.51, 14.83], [-4.84, 11.51, 16.23], [-4.84, 16.11, 16.23], [-2.42, 9.21, 17.63], [-2.42, 13.81, 17.63], [-4.84, 6.91, 19.03], [0.0, 11.51, 19.03], [-2.42, 11.51, 20.43], [-7.27, 6.91, 20.43], [-4.84, 9.21, 21.82], [-4.84, 13.81, 21.82], [-2.42, 16.11, 23.22], [-2.42, 11.51, 23.22], [-4.84, 11.51, 24.62], [-4.84, 16.11, 24.62], [-2.42, 9.21, 26.02], [-2.42, 13.81, 26.02], [-4.83, 6.91, 27.42], [-0.01, 11.53, 27.41], [-2.42, 11.49, 28.77], [-7.2, 6.92, 28.89], [-4.83, 9.25, 30.38], [-4.84, 13.92, 30.02], [-2.48, 11.74, 31.52], [-4.97, 12.17, 32.66], [2.42, 6.9, 6.77], [0.0, 6.9, 7.83], [-7.26, 9.2, 9.31], [2.42, 4.61, 9.32], [-4.84, 16.12, 10.63], [-4.84, 11.51, 10.57], [-7.26, 11.51, 12.05], [2.42, 6.91, 12.03], [-9.69, 9.21, 13.43], [0.0, 4.6, 13.43], [2.42, 6.91, 14.83], [-7.27, 11.51, 14.83], [0.0, 2.3, 16.23], [0.0, 6.91, 16.23], [-7.27, 9.21, 17.63], [-7.27, 13.81, 17.63], [-4.84, 16.11, 19.03], [-4.84, 11.51, 19.03], [-7.27, 11.51, 20.43], [2.42, 6.91, 20.43], [-9.69, 9.21, 21.82], [0.0, 4.6, 21.82], [2.42, 6.91, 23.22], [-7.27, 11.51, 23.22], [0.0, 2.3, 24.62], [0.0, 6.91, 24.62], [-7.27, 9.21, 26.02], [-7.27, 13.81, 26.02], [-4.82, 16.15, 27.4], [-4.86, 11.48, 27.44], [-7.29, 11.62, 28.79], [2.41, 6.89, 28.84], [-4.77, 18.31, 30.18], [-0.03, 4.68, 30.33], [-7.34, 11.52, 31.56], [-0.05, 2.26, 32.74], [-2.42, 6.9, 6.77], [-4.84, 6.9, 7.83], [2.43, 9.2, 9.31], [-2.42, 4.61, 9.32], [0.0, 6.91, 10.63], [0.0, 2.3, 10.57], [-2.42, 2.3, 12.05], [-2.42, 6.91, 12.03], [0.0, 9.21, 13.43], [-4.84, 4.6, 13.43], [-2.42, 6.91, 14.83], [2.42, 11.51, 14.83], [0.0, 11.51, 16.23], [-4.84, 6.91, 16.23], [2.42, 9.21, 17.63], [-2.42, 4.6, 17.63], [0.0, 6.91, 19.03], [0.0, 2.3, 19.03], [-2.42, 2.3, 20.43], [-2.42, 6.91, 20.43], [0.0, 9.21, 21.82], [-4.84, 4.6, 21.82], [-2.42, 6.91, 23.22], [2.42, 11.51, 23.22], [0.0, 11.51, 24.62], [-4.84, 6.91, 24.62], [2.42, 9.21, 26.02], [-2.42, 4.6, 26.02], [-0.03, 6.85, 27.41], [0.02, 2.3, 27.41], [-2.41, 2.35, 28.67], [-2.46, 6.89, 28.9], [-0.04, 9.11, 30.01], [-4.78, 4.6, 30.28], [2.44, 11.15, 31.35], [0.02, 11.06, 32.54], [2.03, 9.51, 58.06], [-1.31, 12.93, 56.82], [-1.43, 10.62, 57.07], [0.54, 9.57, 56.26], [-4.69, 4.97, 55.47], [-2.64, 3.78, 55.01], [1.51, 10.72, 54.34], [3.43, 9.48, 53.67], [-1.85, 11.81, 53.03], [0.11, 10.64, 52.41], [-0.41, 1.46, 51.8], [-3.3, 4.87, 51.14], [1.06, 11.8, 50.55], [3.02, 10.6, 49.86], [-2.32, 12.92, 49.27], [-0.35, 11.73, 48.6], [-0.87, 2.55, 47.99], [1.1, 8.29, 47.35], [0.58, 12.92, 46.74], [-2.31, 2.52, 46.08], [2.05, 9.46, 45.49], [-0.84, 12.86, 44.8], [-1.33, 10.57, 44.21], [0.64, 9.38, 43.54], [-4.72, 4.81, 42.93], [-2.76, 3.64, 42.29], [1.57, 10.57, 41.68], [3.52, 9.38, 41.02], [-1.81, 11.71, 40.43], [0.15, 10.51, 39.74], [-0.34, 1.32, 39.15], [-3.19, 4.77, 38.44], [1.12, 11.7, 37.89], [3.06, 10.48, 37.25], [-2.3, 12.75, 36.64], [-0.22, 11.81, 35.91], [-0.8, 2.5, 35.43], [-3.86, 12.06, 35.0], [0.38, 13.23, 34.13], [-2.44, 2.89, 33.71], [-2.82, 14.12, 58.06], [3.54, 8.33, 56.82], [-6.28, 15.22, 57.07], [-4.31, 14.18, 56.26], [0.15, 0.37, 55.47], [-7.49, 8.38, 55.01], [-3.34, 15.32, 54.34], [-1.41, 14.08, 53.67], [2.99, 7.2, 53.03], [-4.73, 15.24, 52.41], [-5.25, 6.06, 51.8], [-8.14, 9.48, 51.14], [-3.78, 16.41, 50.55], [-1.83, 15.2, 49.86], [2.53, 8.32, 49.27], [-5.19, 16.33, 48.6], [-5.71, 7.16, 47.99], [-3.74, 12.89, 47.35], [-4.26, 17.53, 46.74], [-7.16, 7.13, 46.08], [-2.79, 14.06, 45.49], [4.01, 8.25, 44.8], [-6.17, 15.18, 44.21], [-4.21, 13.98, 43.54], [-9.57, 9.41, 42.93], [-7.6, 8.24, 42.29], [-3.27, 15.18, 41.68], [-1.32, 13.99, 41.02], [3.04, 7.11, 40.43], [-4.69, 15.11, 39.74], [-5.18, 5.92, 39.15], [-8.09, 9.26, 38.49], [-3.87, 16.24, 37.8], [-1.9, 15.01, 37.34], [2.59, 8.19, 36.61], [-5.2, 16.18, 35.74], [-5.76, 7.04, 35.55], [0.97, 7.72, 34.97], [-4.81, 17.36, 33.67], [-7.6, 7.69, 34.41], [-2.82, 7.21, 58.06], [-6.15, 10.63, 56.82], [-6.28, 8.32, 57.07], [-4.31, 7.27, 56.26], [-4.69, 11.88, 55.47], [-2.64, 10.68, 55.01], [-3.34, 8.41, 54.34], [-1.41, 7.18, 53.67], [-6.7, 9.5, 53.03], [-4.73, 8.33, 52.41], [-0.41, 8.36, 51.8], [-3.3, 11.78, 51.14], [-3.78, 9.5, 50.55], [-1.83, 8.3, 49.86], [-7.16, 10.62, 49.27], [-5.19, 9.43, 48.6], [-0.87, 9.46, 47.99], [-3.74, 5.99, 47.35], [-4.26, 10.62, 46.74], [-2.31, 9.43, 46.08], [-2.79, 7.15, 45.49], [-5.68, 10.55, 44.8], [-6.17, 8.27, 44.21], [-4.21, 7.08, 43.54], [-4.72, 11.71, 42.93], [-2.76, 10.54, 42.29], [-3.27, 8.27, 41.68], [-1.32, 7.08, 41.02], [-6.65, 9.41, 40.43], [-4.69, 8.21, 39.74], [-0.34, 8.22, 39.15], [-3.23, 11.63, 38.52], [-3.69, 9.36, 37.95], [-1.69, 8.34, 37.19], [-7.21, 10.51, 36.62], [-5.22, 9.3, 36.14], [-0.68, 9.47, 35.3], [-8.69, 10.07, 34.79], [-4.43, 9.89, 34.06], [-2.16, 10.26, 33.6], [-7.66, 11.82, 58.06], [-1.31, 6.03, 56.82], [-1.43, 3.71, 57.07], [0.54, 2.67, 56.26], [0.15, 7.28, 55.47], [2.2, 6.08, 55.01], [1.51, 3.81, 54.34], [-6.26, 11.78, 53.67], [-1.85, 4.9, 53.03], [0.11, 3.73, 52.41], [-5.25, 12.97, 51.8], [1.54, 7.17, 51.14], [1.06, 4.9, 50.55], [-6.67, 12.9, 49.86], [-2.32, 6.01, 49.27], [-0.35, 4.82, 48.6], [-5.71, 14.06, 47.99], [-8.59, 10.59, 47.35], [0.58, 6.02, 46.74], [2.53, 4.83, 46.08], [-7.64, 11.76, 45.49], [-0.84, 5.95, 44.8], [-1.33, 3.67, 44.21], [0.64, 2.47, 43.54], [0.12, 7.11, 42.93], [2.09, 5.94, 42.29], [1.57, 3.67, 41.68], [-6.17, 11.69, 41.02], [-1.81, 4.8, 40.43], [0.15, 3.6, 39.74], [-5.18, 12.83, 39.15], [1.63, 7.03, 38.48], [1.15, 4.76, 37.84], [-6.59, 12.78, 37.2], [-2.02, 6.02, 36.75], [-0.15, 4.83, 35.8], [-5.67, 13.81, 35.22], [-3.79, 5.8, 35.39], [0.55, 5.78, 33.75], [-7.38, 13.36, 33.34]], "largest_force_eV_per_A": 0.071}, "notes_on_the_results": {"warnings": ["The interface has rearranged, moving an atom of Cu in CuAlSe₂ by 1.3 Å. The work includes that, and another search could end elsewhere."]}, "run_times": ["structure search with the learned potential PET-MAD and D3 (268 atoms): 354 s on 16 vCPUs (Intel Xeon).", "r²SCAN+rVV10 potentials and edges of a bulk crystal in our DFT code, 2 runs (6 to 8 atoms): 6 to 7 s each on 16 vCPUs (AMD EPYC).", "HSE06 band edges of a bulk crystal in our DFT code, 2 runs (6 to 8 atoms): 10 to 11 s each on 16 vCPUs (AMD EPYC).", "r²SCAN+rVV10 relaxation of a slab in our DFT code, 2 runs (268 atoms): 910 to 1,085 s each on 60 vCPUs (AMD EPYC).", "r²SCAN+rVV10 single point of a slab in our DFT code, 2 runs (268 atoms): 347 to 363 s each on 60 vCPUs (AMD EPYC).", "r²SCAN+rVV10 relaxation of a slab in our DFT code, 3 runs (108 to 160 atoms): 179 to 324 s each on 16 vCPUs (AMD EPYC, Intel Xeon).", "r²SCAN+rVV10 single point of a slab in our DFT code, 3 runs (108 to 160 atoms): 52 to 295 s each on 16 vCPUs (AMD EPYC, Intel Xeon).", "r²SCAN+rVV10 relaxation of a slab in our DFT code, with no result as it stopped with an error, 4 runs: 574 to 629 s each on 16 vCPUs (AMD EPYC, Intel Xeon).", "r²SCAN+rVV10 single point of a slab in our DFT code, with no result as it stopped with an error, 4 runs: 615 to 776 s each on 16 vCPUs (AMD EPYC, Intel Xeon)."]}